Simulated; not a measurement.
{"material": "P-4m2 AlInP₂(100) [zincblende (110)] on I4/mmm La₂O₂Te(101)", "family": "junctions of semiconductors and insulators", "design": {"substrate": "La2O2Te", "film": "AlInP2", "fit": 1}, "method": "One abrupt interface between two stoichiometric slabs in vacuum, at 0 K, with the film strained to the substrate. Indices are on the axes of each space group's standard setting. Each crystal was relaxed beforehand in r²SCAN+rVV10 in VASP. The learned potential PET-MAD ranked its faces and endings, and with D3 chose the arrangement, and but for magnetic metals and some other magnets set the film's thinning and inner displacements and each slab's far face, which DFT holds as they are. r²SCAN+rVV10 in our DFT code (PAW, 480 eV, dipole correction) relaxed up to 6 Å on each side of the interface, and the same atoms of each slab alone, for up to three pairs of endings. The values are those of the pair with the highest work of separation less the cost of its two cuts, which is the potential's less what the bare slabs gain in DFT. Band edges are those of the unstrained bulk crystals in HSE06, plus any spin–orbit shift from r²SCAN in VASP, lined up by the atoms' potentials in each slab's middle, and followed to the interface along any field there.", "check_against_measurements": {"summary": "The valence offsets were compared with published measurements on 103 pairs, whatever face was measured, and the conduction offsets on 40, many of them derived from measured gaps. They were 0.91 and 0.93 eV off (root mean square). Half of the valence offsets were within 0.38 eV, but 19 missed by over 1 eV, and the worst by 3.9 eV. Sorted afterwards, those with a face that is said to be made neutral by a partly filled plane, or with a warning of a field, did no better than predicting no change, and those with a gap of over 6 eV were about 1.2 eV off. The work and the dipole are unchecked. About a fifth of the library was added after this comparison: most of its magnets, ordered alloys and semimetals, every crystal of over 24 atoms, and those with Pr, Nd or a noble gas.", "properties": {"valence offset": {"bar": "missed, with a mean error in a change of 0.92 eV, against a bar of 0.35 and 1.76 for predicting no change", "least_change_taken_as_resolved": "0.95 eV"}, "conduction offset": {"bar": "missed, with a mean error in a change of 0.70 eV, against a bar of 0.35 and 1.42 for predicting no change", "least_change_taken_as_resolved": "0.95 eV"}}}, "known_limit": "Our DFT code often warns that a k-mesh, which is shifted off Γ, lacks the crystal's symmetry. For 107 bulk crystals with that warning, the HSE06 gaps were within 0.1 eV of VASP's. Its effect on the slabs is untested.", "warnings": ["Under this face, AlInP₂'s ordered cell has planes with unlike shares of In and Al, where a random alloy's are alike. So its bare levels and the values belong to this ordering and ending, and needn't be the alloy's.", "AlInP₂ is a small ordered cell, which stands for a crystal whose mixed atoms are usually disordered. Its gap and band edges may differ from a random one's by a few tenths of an eV.", "Nothing tests how far the two crystals would react in time, or whether this interface could be grown. Other faces, endings or oxygen contents can give very different values."], "substrate": {"formula": "La2O2Te", "space_group": "I4/mmm", "lattice_lengths_A": [4.113, 4.113, 13.07], "face": "(101)", "cells_in_the_ending": 1, "outer_planes_before_relaxing": "La, O at 0.4 Å, Te at 1.3 Å, O at 2.3 Å", "on_the_relaxed_bare_face": "each element's outermost atom lies at a depth of 0.0 Å for La, 0.1 Å for O and 1.1 Å for Te", "hse06_gap_eV": 2.62, "r2scan_rvv10_gap_without_spin_orbit_coupling_eV": 2.46, "spin_orbit_coupling_included": true, "bare_ionisation_energy_eV": 2.98, "bare_electron_affinity_eV": 0.37}, "film": {"formula": "AlInP2", "space_group": "P-4m2", "lattice_lengths_A": [4.0, 4.0, 5.688], "face": "(100)", "cells_in_the_ending": 1, "outer_planes_before_relaxing": "InP, AlP at 2.0 Å", "on_the_relaxed_bare_face": "each element's outermost atom lies at a depth of 0.0 Å for P, 0.6 Å for In and 2.1 Å for Al", "note": "The lattice lengths are the unstrained crystal's, and the bare levels the strained film's.", "hse06_gap_eV": 2.19, "r2scan_rvv10_gap_without_spin_orbit_coupling_eV": 1.84, "spin_orbit_coupling_included": true, "bare_ionisation_energy_eV": 5.76, "bare_electron_affinity_eV": 3.57}, "fit": "5 cells of AlInP₂(100) on 4 of La₂O₂Te(101), with [01-1] along [1-1-1], in 112.7 Å² and 200 atoms; the film is strained by +2.9% and −3.7% in the plane and +0.2% along its normal", "values": {"valence_offset_eV": -0.54, "conduction_offset_eV": -0.97, "work_of_separation_J_per_m2": 0.59, "shortest_distance_across_A": 2.16, "interface_dipole_eV": 2.23, "alignment": "staggered (type II), with the lower conduction edge in AlInP₂ and the higher valence edge in La₂O₂Te"}, "standard_errors": {}, "definitions": {"valence_offset_eV": "The film's valence edge less the substrate's.", "conduction_offset_eV": "The film's conduction edge less the substrate's.", "work_of_separation_J_per_m2": "The energy to part the interface into two relaxed slabs, with the film still strained.", "shortest_distance_across_A": "The shortest distance between an atom of the substrate and one of the film.", "interface_dipole_eV": "How far joining raises the film's levels against the substrate's, from where a common vacuum level puts them."}, "search": ["the learned potential PET-MAD, with D3's dispersion, relaxed 32 placings of 2 pairs of endings, and has a work of separation of 0.57 J/m² for this one", "La₂O₂Te ends, before relaxing and in one cell of its face, in La, O at 0.4 Å, Te at 1.3 Å, O at 2.3 Å", "AlInP₂ ends, before relaxing and in one cell of its face, in InP, AlP at 2.0 Å", "AlInP₂'s indices are on its ordered cell's axes, and its (100) is the (110) face of its parent zincblende"], "other_endings": ["in the same DFT with AlInP₂ ending in AlP, InP at 2.0 Å, which ranks 0.18 J/m² behind: valence offset −1.46 eV, conduction offset −1.89 eV, dipole +1.48 eV and work of separation 0.41 J/m², with a bare ionisation energy of 5.92 eV for AlInP₂ and P–La nearest across (its joined cell's furthest atom, of Al, moved 0.60 Å; less sure, for a field in a slab and next to no gap in the joined cell)"], "bonding": "shortest distance across 2.16 Å (In–O, the film's atom first); contacts within 1.17 times their covalent radii and 0.7 Å of both atoms' shortest: In–O 0.9 per nm² at 2.16 Å, In–Te 0.9 per nm² at 2.92 Å, P–La 3.5 per nm² at 2.92–3.42 Å, In–La 1.8 per nm² at 3.77–3.79 Å", "structure": {"cell_A": [[2.056, 6.851, 0.0], [-14.396, 6.851, 0.0], [0.0, 0.0, 53.76]], "symbols": "La O Te O La La O Te O La La O Te O La La O Te O La La O Te O La La O Te O La La O Te O La La O Te O La La O Te O La La O Te O La La O Te O La La O Te O La La O Te O La La O Te O La La O Te O La La O Te O La La O Te O La La O Te O La La O Te O La La O Te O La Al P In P Al P In P Al P In P Al P In P Al P In P Al P In P Al P In P Al P In P Al P In P Al P In P Al P In P Al P In P Al P In P Al P In P Al P In P Al P In P Al P In P Al P In P Al P In P Al P In P Al P In P Al P In P Al P In P Al P In P Al P In P", "substrate_atoms": 100, "positions_from_the_learned_potential_A": [[-10.28, 7.26, 7.45], [-8.23, 8.26, 7.59], [-10.28, 11.66, 8.51], [-10.28, 7.98, 9.55], [-8.23, 9.15, 9.8], [-10.28, 6.24, 11.19], [-8.23, 7.43, 11.49], [-10.28, 10.55, 12.46], [-10.28, 6.82, 13.44], [-8.23, 7.96, 13.8], [-10.28, 5.06, 15.04], [-12.34, 6.2, 15.4], [-10.28, 9.32, 16.38], [-10.28, 5.59, 17.36], [-12.34, 6.73, 17.72], [-8.23, 10.68, 18.97], [-10.28, 11.82, 19.33], [-10.28, 8.09, 20.31], [-8.21, 11.19, 21.25], [-10.23, 12.38, 21.59], [-8.19, 9.46, 22.85], [-10.13, 10.66, 23.26], [-10.38, 6.95, 24.12], [-8.13, 10.49, 26.07], [-10.25, 11.43, 25.52], [-6.17, 7.26, 7.45], [-4.11, 8.26, 7.59], [-8.23, 4.81, 8.51], [-6.17, 7.98, 9.55], [-4.11, 9.15, 9.8], [-6.17, 6.24, 11.19], [-4.11, 7.43, 11.49], [-6.17, 10.55, 12.46], [-6.17, 6.82, 13.44], [-4.11, 7.96, 13.8], [-6.17, 5.06, 15.04], [-8.23, 6.2, 15.4], [-6.17, 9.32, 16.38], [-6.17, 5.59, 17.36], [-8.23, 6.73, 17.72], [-6.17, 3.83, 18.97], [-8.23, 4.97, 19.33], [-6.17, 8.09, 20.31], [-6.22, 4.37, 21.29], [-8.22, 5.55, 21.61], [-4.17, 9.58, 23.09], [-6.3, 10.72, 23.33], [-6.23, 7.05, 24.15], [-6.19, 3.73, 25.18], [-8.2, 4.76, 25.5], [-0.0, 0.4, 7.45], [-12.34, 8.26, 7.59], [0.0, 4.81, 8.51], [0.0, 1.13, 9.55], [-12.34, 9.15, 9.8], [-12.34, 13.09, 11.19], [-12.34, 7.43, 11.49], [-0.0, 3.7, 12.46], [-12.34, 13.67, 13.44], [-12.34, 7.96, 13.8], [-12.34, 11.91, 15.04], [-0.0, 6.2, 15.4], [0.0, 2.47, 16.38], [-12.34, 12.44, 17.36], [0.0, 6.73, 17.72], [-12.34, 10.68, 18.97], [-0.0, 4.97, 19.33], [0.0, 1.23, 20.31], [-12.29, 11.27, 21.31], [-0.04, 5.52, 21.57], [-12.28, 9.55, 23.0], [0.02, 3.77, 23.11], [-0.16, 0.5, 25.04], [-12.27, 10.5, 25.08], [-0.03, 4.54, 25.3], [-2.06, 7.26, 7.45], [-2.06, 1.4, 7.59], [-4.11, 4.81, 8.51], [-2.06, 7.98, 9.55], [-2.06, 2.3, 9.8], [-2.06, 6.24, 11.19], [-0.0, 7.43, 11.49], [-4.11, 3.7, 12.46], [-2.06, 6.82, 13.44], [-2.06, 1.11, 13.8], [-2.06, 5.06, 15.04], [-4.11, 6.2, 15.4], [-4.11, 2.47, 16.38], [-2.06, 5.59, 17.36], [-4.11, 6.73, 17.72], [-2.06, 3.83, 18.97], [-4.11, 4.97, 19.33], [-2.06, 8.09, 20.31], [-2.07, 4.39, 21.25], [-4.14, 5.57, 21.59], [-2.1, 2.66, 22.97], [-4.16, 3.84, 23.19], [-2.08, 7.0, 24.13], [-2.09, 3.64, 25.0], [-4.08, 4.67, 25.33], [-3.13, 1.74, 45.62], [-0.93, 1.45, 46.31], [1.45, 6.91, 44.18], [-3.59, 3.37, 44.01], [-3.24, 2.08, 42.03], [-0.96, 1.51, 42.09], [1.44, 6.88, 40.06], [-3.59, 3.34, 40.05], [-3.25, 2.1, 38.05], [-0.97, 1.53, 38.05], [1.44, 6.88, 36.05], [-3.59, 3.34, 36.05], [-3.25, 2.1, 34.04], [-0.97, 1.53, 34.04], [1.45, 6.92, 32.0], [-3.6, 3.36, 32.06], [-3.21, 2.14, 30.06], [-0.94, 1.59, 29.96], [1.51, 6.95, 27.94], [-3.55, 3.28, 28.02], [-4.77, 7.22, 45.62], [-2.58, 6.93, 46.31], [-2.25, 5.54, 44.18], [-5.24, 8.85, 44.01], [-4.88, 7.56, 42.03], [-2.6, 7.0, 42.09], [-2.26, 5.51, 40.06], [-5.23, 8.82, 40.05], [-4.89, 7.58, 38.05], [-2.62, 7.01, 38.05], [-2.26, 5.51, 36.05], [-5.23, 8.82, 36.05], [-4.89, 7.58, 34.04], [-2.62, 7.01, 34.04], [-2.27, 5.53, 32.06], [-5.26, 8.81, 32.04], [-4.99, 7.64, 29.97], [-2.68, 7.12, 30.07], [-2.16, 5.26, 28.55], [-5.26, 8.64, 27.85], [-8.47, 5.85, 45.62], [-6.28, 5.56, 46.31], [-5.95, 4.17, 44.18], [-8.94, 7.48, 44.01], [-8.59, 6.19, 42.03], [-6.31, 5.62, 42.09], [-5.96, 4.14, 40.06], [-8.93, 7.45, 40.05], [-8.59, 6.21, 38.05], [-6.32, 5.64, 38.05], [-5.96, 4.14, 36.05], [-8.93, 7.45, 36.05], [-8.59, 6.21, 34.04], [-6.32, 5.64, 34.04], [-5.99, 4.13, 32.07], [-8.93, 7.42, 32.02], [-8.61, 6.18, 29.99], [-6.34, 5.64, 30.03], [-5.95, 3.7, 28.51], [-8.85, 7.21, 27.86], [-10.12, 11.33, 45.62], [-7.92, 11.04, 46.31], [-7.6, 9.65, 44.18], [-12.64, 6.11, 44.01], [-10.23, 11.67, 42.03], [-7.95, 11.11, 42.09], [-7.6, 9.62, 40.06], [-12.64, 6.08, 40.05], [-10.24, 11.69, 38.05], [-7.96, 11.12, 38.05], [-7.6, 9.62, 36.05], [-12.64, 6.08, 36.05], [-10.24, 11.69, 34.04], [-7.96, 11.12, 34.04], [-7.63, 9.62, 32.01], [-12.64, 6.07, 32.08], [-10.19, 11.65, 30.12], [-7.94, 11.05, 29.93], [-7.68, 9.44, 27.91], [-10.61, 12.83, 28.18], [0.57, 3.11, 45.62], [-11.62, 9.67, 46.31], [-11.3, 8.28, 44.18], [0.11, 4.74, 44.01], [0.46, 3.45, 42.03], [-11.65, 9.74, 42.09], [-11.31, 8.25, 40.06], [0.11, 4.71, 40.05], [0.46, 3.47, 38.05], [-11.67, 9.75, 38.05], [-11.31, 8.25, 36.05], [0.11, 4.71, 36.05], [0.46, 3.47, 34.04], [-11.67, 9.75, 34.04], [-11.29, 8.23, 32.08], [0.12, 4.74, 32.08], [0.51, 3.49, 30.12], [-11.62, 9.72, 30.01], [-11.13, 7.87, 28.4], [0.21, 4.77, 28.2]], "relaxed_positions_A": [[-10.28, 7.26, 7.45], [-8.23, 8.26, 7.59], [-10.28, 11.66, 8.51], [-10.28, 7.98, 9.55], [-8.23, 9.15, 9.8], [-10.28, 6.24, 11.19], [-8.23, 7.43, 11.49], [-10.28, 10.55, 12.46], [-10.28, 6.82, 13.44], [-8.23, 7.96, 13.8], [-10.28, 5.06, 15.04], [-12.34, 6.2, 15.4], [-10.28, 9.32, 16.38], [-10.28, 5.59, 17.36], [-12.34, 6.73, 17.72], [-8.23, 10.68, 18.97], [-10.28, 11.82, 19.33], [-10.28, 8.09, 20.31], [-8.21, 11.17, 21.26], [-10.23, 12.37, 21.6], [-8.2, 9.45, 22.88], [-10.14, 10.66, 23.29], [-10.39, 6.94, 24.11], [-8.14, 10.48, 26.1], [-10.26, 11.43, 25.53], [-6.17, 7.26, 7.45], [-4.11, 8.26, 7.59], [-8.23, 4.81, 8.51], [-6.17, 7.98, 9.55], [-4.11, 9.15, 9.8], [-6.17, 6.24, 11.19], [-4.11, 7.43, 11.49], [-6.17, 10.55, 12.46], [-6.17, 6.82, 13.44], [-4.11, 7.96, 13.8], [-6.17, 5.06, 15.04], [-8.23, 6.2, 15.4], [-6.17, 9.32, 16.38], [-6.17, 5.59, 17.36], [-8.23, 6.73, 17.72], [-6.17, 3.83, 18.97], [-8.23, 4.97, 19.33], [-6.17, 8.09, 20.31], [-6.22, 4.35, 21.32], [-8.22, 5.54, 21.63], [-4.17, 9.59, 23.14], [-6.3, 10.71, 23.38], [-6.22, 7.03, 24.13], [-6.19, 3.76, 25.32], [-8.22, 4.78, 25.54], [-0.0, 0.4, 7.45], [-12.34, 8.26, 7.59], [0.0, 4.81, 8.51], [0.0, 1.13, 9.55], [-12.34, 9.15, 9.8], [-12.34, 13.09, 11.19], [-12.34, 7.43, 11.49], [0.0, 3.7, 12.46], [-12.34, 13.67, 13.44], [-12.34, 7.96, 13.8], [-12.34, 11.91, 15.04], [0.0, 6.2, 15.4], [0.0, 2.47, 16.38], [-12.34, 12.44, 17.36], [0.0, 6.73, 17.72], [-12.34, 10.68, 18.97], [0.0, 4.97, 19.33], [0.0, 1.23, 20.31], [-12.29, 11.27, 21.32], [-0.04, 5.52, 21.59], [-12.27, 9.54, 23.02], [0.03, 3.77, 23.15], [-0.12, 0.48, 25.08], [-12.26, 10.48, 25.12], [-0.01, 4.52, 25.34], [-2.06, 7.26, 7.45], [-2.06, 1.4, 7.59], [-4.11, 4.81, 8.51], [-2.06, 7.98, 9.55], [-2.06, 2.3, 9.8], [-2.06, 6.24, 11.19], [-0.0, 7.43, 11.49], [-4.11, 3.7, 12.46], [-2.06, 6.82, 13.44], [-2.06, 1.11, 13.8], [-2.06, 5.06, 15.04], [-4.11, 6.2, 15.4], [-4.11, 2.47, 16.38], [-2.06, 5.59, 17.36], [-4.11, 6.73, 17.72], [-2.06, 3.83, 18.97], [-4.11, 4.97, 19.33], [-2.06, 8.09, 20.31], [-2.07, 4.38, 21.27], [-4.14, 5.57, 21.6], [-2.1, 2.67, 23.0], [-4.17, 3.85, 23.23], [-2.04, 7.01, 24.17], [-2.08, 3.65, 25.05], [-4.07, 4.7, 25.36], [-3.13, 1.71, 45.66], [-0.93, 1.42, 46.34], [1.45, 6.88, 44.22], [-3.59, 3.34, 44.04], [-3.24, 2.05, 42.07], [-0.96, 1.48, 42.12], [1.45, 6.85, 40.09], [-3.59, 3.31, 40.09], [-3.24, 2.07, 38.09], [-0.97, 1.5, 38.09], [1.45, 6.85, 36.08], [-3.59, 3.31, 36.08], [-3.24, 2.07, 34.08], [-0.97, 1.5, 34.08], [1.45, 6.89, 32.02], [-3.6, 3.33, 32.1], [-3.22, 2.13, 30.09], [-0.94, 1.57, 29.99], [1.5, 6.94, 27.93], [-3.53, 3.23, 28.02], [-4.77, 7.19, 45.66], [-2.57, 6.9, 46.34], [-2.25, 5.51, 44.22], [-5.24, 8.82, 44.04], [-4.88, 7.53, 42.07], [-2.6, 6.96, 42.12], [-2.26, 5.48, 40.09], [-5.23, 8.79, 40.09], [-4.89, 7.55, 38.09], [-2.62, 6.98, 38.09], [-2.26, 5.48, 36.08], [-5.23, 8.79, 36.08], [-4.89, 7.55, 34.08], [-2.62, 6.98, 34.08], [-2.27, 5.51, 32.09], [-5.26, 8.78, 32.08], [-5.01, 7.62, 30.01], [-2.69, 7.12, 30.12], [-2.19, 5.26, 28.59], [-5.26, 8.58, 27.87], [-8.47, 5.82, 45.66], [-6.28, 5.53, 46.34], [-5.95, 4.14, 44.22], [-8.94, 7.45, 44.04], [-8.59, 6.16, 42.07], [-6.31, 5.59, 42.12], [-5.96, 4.11, 40.09], [-8.93, 7.42, 40.09], [-8.59, 6.18, 38.09], [-6.32, 5.61, 38.09], [-5.96, 4.11, 36.08], [-8.93, 7.42, 36.08], [-8.59, 6.18, 34.08], [-6.32, 5.61, 34.08], [-5.99, 4.11, 32.07], [-8.92, 7.39, 32.05], [-8.63, 6.15, 30.01], [-6.34, 5.6, 30.02], [-5.93, 3.66, 28.47], [-8.86, 7.18, 27.88], [-10.12, 11.3, 45.66], [-7.92, 11.01, 46.34], [-7.6, 9.62, 44.22], [-12.64, 6.08, 44.04], [-10.23, 11.64, 42.07], [-7.95, 11.08, 42.12], [-7.6, 9.59, 40.09], [-12.63, 6.05, 40.09], [-10.24, 11.66, 38.09], [-7.96, 11.09, 38.09], [-7.6, 9.59, 36.08], [-12.63, 6.05, 36.08], [-10.24, 11.66, 34.08], [-7.96, 11.09, 34.08], [-7.63, 9.6, 32.03], [-12.64, 6.04, 32.11], [-10.2, 11.63, 30.14], [-7.94, 11.01, 29.94], [-7.67, 9.4, 27.91], [-10.62, 12.8, 28.2], [0.58, 3.08, 45.66], [-11.62, 9.64, 46.34], [-11.3, 8.25, 44.22], [0.11, 4.71, 44.04], [0.46, 3.42, 42.07], [-11.65, 9.71, 42.12], [-11.3, 8.22, 40.09], [0.12, 4.68, 40.09], [0.46, 3.44, 38.09], [-11.66, 9.72, 38.09], [-11.3, 8.22, 36.08], [0.12, 4.68, 36.08], [0.46, 3.44, 34.08], [-11.66, 9.72, 34.08], [-11.29, 8.2, 32.09], [0.12, 4.71, 32.12], [0.5, 3.48, 30.15], [-11.63, 9.7, 30.04], [-11.16, 7.85, 28.4], [0.19, 4.77, 28.24]], "largest_force_eV_per_A": 0.072}, "run_times": ["structure search with the learned potential PET-MAD and D3 (200 atoms): 404 s on 16 vCPUs (AMD EPYC).", "r²SCAN+rVV10 potentials and edges of a bulk crystal in our DFT code, 2 runs (4 to 5 atoms): 5 to 6 s each on 16 vCPUs (AMD EPYC).", "HSE06 band edges of a bulk crystal in our DFT code, 2 runs (4 to 5 atoms): 7 to 17 s each on 16 vCPUs (AMD EPYC, Intel Xeon).", "r²SCAN+rVV10 relaxation of a slab in our DFT code, 5 runs (100 to 200 atoms): 26 to 568 s each on 16 vCPUs (AMD EPYC, Intel Xeon).", "r²SCAN+rVV10 single point of a slab in our DFT code, 5 runs (100 to 200 atoms): 63 to 462 s each on 16 vCPUs (AMD EPYC, Intel Xeon)."]}